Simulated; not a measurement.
{"property": "how strain changes a point defect's energies", "host": "diamond", "formula": "C", "defect": "Rh on a site of C", "symbol": "Rh_C", "method": "Plane-wave PAW DFT, in a supercell of 256 sites with one k-point away from Γ, Gaussian smearing of 0.01 eV and no symmetry, at 0 K and without vibrations, dispersion or spin–orbit coupling. Each charge starts from its own lowest site, structure and spin, which a search of many sites, rebonded shapes and random moves had found in r²SCAN and HSE06, without strain. Other low shapes or spins were tried again here, and any that came lower was taken. HSE06 relaxed the atoms to 0.005 eV/Å without strain, and to 0.01 at each strain of the series. DD-r²SCAN and r²SCAN each moved the atoms again, without strain. Each method has its own lattice and elastic constants, and its cutoff's middle is 390 eV in HSE06, 450 eV in DD-r²SCAN and 450 eV in r²SCAN. DD-r²SCAN is a dielectric-dependent global hybrid on r²SCAN, whose 17.3% of exact exchange is the inverse of r²SCAN's optical permittivity. G₀W₀ gives only the slope of the host's gap, on r²SCAN's orbitals and lattice and among 6×6×6 k-points. Each relaxed cell was searched for lower electronic states, with an open shell's net spin held. A strained one starts from the unstrained structure and magnetic order, so another form may come lower under strain. Dipoles come from the stress less the perfect supercell's, averaged over the defect's own symmetry. Charged formation energies have Kumagai and Oba's correction, with r²SCAN's static permittivity and its slope in the strain. Their dipoles take the band edge's own slope, in place of the program's estimated offset.", "known_error": "Against measurements, and as a share of their mean size, HSE06 missed the volumes of 12 dopants in Si, Ge, GaAs and diamond by 20% on average, the pressure shifts of 16 levels in Si, Ge, GaAs and InP by 19%, and the traceless dipoles of 6 defects in Si and diamond by 26%, with every clear sign right. Most of those levels' shifts are largely the band's own. No other host was checked, and so no oxide or nitride.", "definitions": "Strain and stress are positive in tension. The conventional cell's a lies along x and its b in the plane of x and y, and tensors are listed as xx, yy, zz, yz, xz and xy. The elastic dipole is minus the formation energy's slope in the strain, with the atoms' chemical potentials fixed. The relaxation volume is that energy's slope in the pressure, where 1 Å³ is 6.24 meV/GPa. It's the crystal's change of volume at a fixed number of sites. An atom's listed neighbours are only its nearest, and may leave out bonds that are over about a tenth longer. A charged defect's values depend on where its electrons go, and have the Fermi level tied to the valence band's top unless they name the conduction band. Where a strain splits either edge, dipoles and slopes take its mean, while the series takes the highest valence state and the lowest conduction one. Under biaxial strain the crystal is a film on the named plane with a free face, and under uniaxial stress a bar along the named direction with free sides, both by linear elasticity. Slopes are for the printed orientation under each equivalent plane or direction. The series takes at each sign the one that lowers the energy most, as if the defect could turn. Each charge is oriented and turned by itself, so the difference of two charges' printed slopes needn't be a level's.", "notes": ["At the charge -1: Another spin lay close in the search, so the spin is uncertain."], "host_crystal": {"space_group": "Fd-3m", "a_b_c_Å": {"HSE06": [3.545, 3.545, 3.545], "DD-r²SCAN": [3.546, 3.546, 3.546], "r²SCAN": [3.56, 3.56, 3.56]}, "volume_per_atom_Å3": {"HSE06": 5.57, "DD-r²SCAN": 5.57, "r²SCAN": 5.64}, "bulk_modulus_GPa": {"HSE06": 471, "DD-r²SCAN": 471, "r²SCAN": 451}, "elastic_constants_in_HSE06_GPa": {"C11": 1138, "C12": 137, "C44": 609}, "band_gap_eV": {"HSE06": 5.33, "DD-r²SCAN": 5.62, "r²SCAN": 4.36}, "gap_under_pressure_meV_per_GPa": {"HSE06": 5.3, "DD-r²SCAN": 5.4, "r²SCAN": 5.1, "G₀W₀": 6.2}, "dipole_to_add_per_unit_charge_for_the_conduction_band_in_HSE06_eV": [2.5, 2.5, 2.5, 0.0, 0.0, 0.0]}, "states": [{"charge": 1, "net_spin_μB": 0, "structure_in_HSE06": {"point_group_within_0.04_Å": "-43m", "in_words": "One Rh has 4 C at 1.81 Å, and lies on a site of C, which in the perfect crystal has 4 neighbours at a mean 1.53 Å.", "nearest_atoms_Å": ["Rh 0.00 0.00 0.00", "C 1.04 -1.04 -1.04", "C -1.04 1.04 -1.04", "C -1.04 -1.04 1.04", "C 1.04 1.04 1.04"]}, "Bader_charges_and_volumes_in_HSE06": "Rh +0.51 e and 10.6 Å³", "elastic_dipole_eV": {"HSE06": [33.5, 33.5, 33.5, 0.0, 0.0, 0.0], "DD-r²SCAN": [33.9, 33.9, 33.9, 0.0, 0.0, 0.0], "r²SCAN": [33.4, 33.4, 33.4, 0.0, 0.0, 0.0]}, "relaxation_volume_Å3": {"HSE06": 11.4, "DD-r²SCAN": 11.5, "r²SCAN": 11.8}, "relaxation_volume_with_the_Fermi_level_at_the_conduction_band_Å3": {"HSE06": 12.3, "DD-r²SCAN": 12.4, "r²SCAN": 12.7}, "slopes_of_the_formation_energy": {"meV_per_%_of_biaxial_strain": {"(0 0 1), (0 1 0), (1 0 0)": {"HSE06": -589, "DD-r²SCAN": -603, "r²SCAN": -595}}, "meV_per_%_of_strain_under_uniaxial_stress": {"[1 1 0], [1 -1 0], [1 0 -1], [0 1 1], [1 0 1], [0 1 -1]": {"HSE06": -292, "DD-r²SCAN": -298, "r²SCAN": -294}}}}, {"charge": 0, "net_spin_μB": 1, "structure_in_HSE06": {"point_group_within_0.04_Å": "3m", "in_words": "One Rh has 4 C at 1.82 Å, and lies on a site of C, which in the perfect crystal has 4 neighbours at a mean 1.53 Å. The host's other largest moves are C by 0.42 Å. The largest moments, in μB, are 0.30 on Rh and 0.24 on C.", "nearest_atoms_Å": ["Rh 0.00 0.00 0.00", "C 1.11 -1.11 -0.92", "C -1.05 1.05 -1.05", "C -0.92 -1.11 1.11", "C 1.11 0.92 1.11"]}, "Bader_charges_and_volumes_in_HSE06": "Rh +0.46 e and 10.7 Å³", "elastic_dipole_eV": {"HSE06": [35.1, 35.1, 35.1, -4.2, 4.2, -4.2], "DD-r²SCAN": [35.6, 35.6, 35.6, -4.3, 4.3, -4.3], "r²SCAN": [34.9, 34.9, 34.9, -3.9, 3.9, -3.9]}, "relaxation_volume_Å3": {"HSE06": 11.9, "DD-r²SCAN": 12.1, "r²SCAN": 12.4}, "slopes_of_the_formation_energy": {"meV_per_%_of_biaxial_strain": {"(0 0 1), (0 1 0), (1 0 0)": {"HSE06": -617, "DD-r²SCAN": -633, "r²SCAN": -622}}, "meV_per_%_of_strain_under_uniaxial_stress": {"[1 1 0], [1 0 -1], [0 1 1]": {"HSE06": -263, "DD-r²SCAN": -270, "r²SCAN": -267}, "[1 -1 0], [1 0 1], [0 1 -1]": {"HSE06": -348, "DD-r²SCAN": -356, "r²SCAN": -347}}}}, {"charge": -1, "net_spin_μB": 0, "structure_in_HSE06": {"point_group_within_0.04_Å": "mm2", "in_words": "One Rh has 4 C at 1.81 to 1.85 Å, and lies 0.24 Å from a site of C, which in the perfect crystal has 4 neighbours at a mean 1.53 Å. The host's other largest moves are C by 0.41 Å and C by 0.41 Å.", "nearest_atoms_Å": ["Rh 0.00 0.00 0.00", "C 1.16 -1.16 -0.78", "C -1.16 1.16 -0.78", "C -0.98 -0.98 1.23", "C 0.98 0.98 1.23"]}, "Bader_charges_and_volumes_in_HSE06": "Rh +0.41 e and 10.7 Å³", "elastic_dipole_eV": {"HSE06": [42.9, 42.9, 25.4, 0.0, 0.0, -16.8], "DD-r²SCAN": [43.6, 43.6, 25.7, 0.0, 0.0, -17.0], "r²SCAN": [42.4, 42.4, 25.7, 0.0, 0.0, -15.5]}, "relaxation_volume_Å3": {"HSE06": 12.6, "DD-r²SCAN": 12.8, "r²SCAN": 13.1}, "relaxation_volume_with_the_Fermi_level_at_the_conduction_band_Å3": {"HSE06": 11.8, "DD-r²SCAN": 11.9, "r²SCAN": 12.2}, "slopes_of_the_formation_energy": {"meV_per_%_of_biaxial_strain": {"(0 0 1)": {"HSE06": -796, "DD-r²SCAN": -816, "r²SCAN": -792}, "(0 1 0), (1 0 0)": {"HSE06": -580, "DD-r²SCAN": -597, "r²SCAN": -589}}, "meV_per_%_of_strain_under_uniaxial_stress": {"[1 1 0]": {"HSE06": -225, "DD-r²SCAN": -232, "r²SCAN": -234}, "[1 -1 0]": {"HSE06": -563, "DD-r²SCAN": -575, "r²SCAN": -547}, "[1 0 -1], [0 1 1], [1 0 1], [0 1 -1]": {"HSE06": -287, "DD-r²SCAN": -295, "r²SCAN": -291}}}}], "levels": [{"transition": "(+1/0)", "above_the_valence_band_eV": {"HSE06": 2.88, "DD-r²SCAN": 3.02, "r²SCAN": 2.46}, "growth_of_its_distance_from_the_valence_band_meV_per_GPa": {"HSE06": 3, "DD-r²SCAN": 4, "r²SCAN": 3}, "growth_of_its_distance_from_the_conduction_band_meV_per_GPa": {"HSE06": 2, "DD-r²SCAN": 2, "r²SCAN": 2}}, {"transition": "(0/-1)", "above_the_valence_band_eV": {"HSE06": 4.22, "DD-r²SCAN": 4.42, "r²SCAN": 3.76}, "growth_of_its_distance_from_the_valence_band_meV_per_GPa": {"HSE06": 4, "DD-r²SCAN": 4, "r²SCAN": 4}, "growth_of_its_distance_from_the_conduction_band_meV_per_GPa": {"HSE06": 1, "DD-r²SCAN": 1, "r²SCAN": 1}}], "agreement_of_the_methods": "Each of the defect's volumes and slopes has 3 methods. Of the 16 that aren't close to zero, they agree on every sign, and their range is a median 3% of the largest size. They agree on the order of the charges' volumes.", "series_in_HSE06": {"hydrostatic_pressure": {"volume_change_%": [-1.5, 0.0, 1.5], "pressure_GPa": [7.27, 0.0, -6.85], "band_gap_eV": [5.365, 5.327, 5.29], "charge_+1": {"change_in_formation_energy_meV": [510, 0, -495], "the_same_at_the_conduction_band_meV": [548, 0, -532], "mean_distance_from_Rh_to_its_4_nearest_C_Å": [1.803, 1.81, 1.817]}, "charge_0": {"change_in_formation_energy_meV": [534, 0, -520], "mean_distance_from_Rh_to_its_4_nearest_C_Å": [1.817, 1.824, 1.83]}, "charge_-1": {"change_in_formation_energy_meV": [563, 0, -549], "mean_distance_from_Rh_to_its_4_nearest_C_Å": [1.826, 1.832, 1.838]}, "(+1/0)_above_the_valence_band_eV": [2.908, 2.884, 2.86], "(0/-1)_above_the_valence_band_eV": [4.245, 4.216, 4.187]}, "biaxial_strain_on_(0 0 1)_unless_another_is_named": {"strain_%": [-2.0, -1.0, 0.0, 1.0, 2.0], "stress_GPa": [-26.75, -12.89, 0.0, 11.97, 23.08], "volume_change_per_unit_strain": 1.76, "band_gap_eV": [5.068, 5.2, 5.327, 4.951, 4.59], "rise_of_the_valence_top_beyond_its_mean_slope_meV": [146, 69, 0, 130, 254], "what_spin–orbit_coupling_would_add_to_that_rise_meV": [0, 0, 0, -5, -5], "charge_+1": {"change_in_formation_energy_meV": [1354, 666, 0, -452, -894], "the_same_at_the_conduction_band_meV": [1095, 539, 0, -828, -1632], "mean_distance_from_Rh_to_its_4_nearest_C_Å": [1.795, 1.802, 1.81, 1.818, 1.826]}, "charge_0": {"change_in_formation_energy_meV": [1208, 609, 0, -639, -1300], "mean_distance_from_Rh_to_its_4_nearest_C_Å": [1.808, 1.816, 1.824, 1.83, 1.838]}, "charge_-1": {"plane": ["(0 1 0)", "(0 1 0)", null, "(0 0 1)", "(0 0 1)"], "change_in_formation_energy_meV": [992, 504, 0, -918, -1816], "mean_distance_from_Rh_to_its_4_nearest_C_Å": [1.817, 1.824, 1.832, 1.839, 1.847]}, "(+1/0)_above_the_valence_band_eV": [2.737, 2.827, 2.884, 2.697, 2.479], "(0/-1)_above_the_valence_band_eV": [4.001, 4.111, 4.216, 3.937, 3.7]}, "uniaxial_stress_along_[1 1 0]_unless_another_is_named": {"strain_%": [-1.0, 0.0, 1.0], "stress_GPa": [-12.67, 0.0, 11.93], "volume_change_per_unit_strain": 0.87, "band_gap_eV": [5.246, 5.327, 5.129], "rise_of_the_valence_top_beyond_its_mean_slope_meV": [52, 0, 63], "what_spin–orbit_coupling_would_add_to_that_rise_meV": [-4, 0, -4], "charge_+1": {"change_in_formation_energy_meV": [346, 0, -227], "the_same_at_the_conduction_band_meV": [265, 0, -425], "mean_distance_from_Rh_to_its_4_nearest_C_Å": [1.806, 1.81, 1.814]}, "charge_0": {"direction": ["[1 1 0]", null, "[1 -1 0]"], "change_in_formation_energy_meV": [263, 0, -380], "mean_distance_from_Rh_to_its_4_nearest_C_Å": [1.82, 1.824, 1.827]}, "charge_-1": {"direction": ["[1 1 0]", null, "[1 -1 0]"], "change_in_formation_energy_meV": [170, 0, -622], "mean_distance_from_Rh_to_its_4_nearest_C_Å": [1.829, 1.832, 1.836]}, "(+1/0)_above_the_valence_band_eV": [2.801, 2.884, 2.731], "(0/-1)_above_the_valence_band_eV": [4.123, 4.216, 3.974]}}, "run_times": ["HSE06 relaxation and search for lower states of the perfect supercell, in the DFT code (256 atoms): 571 s on 8 vCPUs (AMD EPYC).", "HSE06 relaxation and search for lower states, in the DFT code, 3 runs (256 atoms): 30 to 42 s each on one H100.", "HSE06 relaxations and searches for lower states under strain of the perfect supercell, in the DFT code, 3 runs (256 atoms): 35 to 52 s each on one H200.", "HSE06 relaxations and searches for lower states under strain of the perfect supercell, in the DFT code, 2 runs (256 atoms): 37 to 60 s each on one H100.", "HSE06 relaxations and searches for lower states under strain, in the DFT code, 3 runs (256 atoms): 137 to 241 s each on one H100.", "r²SCAN relaxation and search for lower states of the perfect supercell, in the DFT code (256 atoms): 114 s on 8 vCPUs (AMD EPYC).", "r²SCAN relaxation, in the DFT code, 2 runs (256 atoms): 185 to 300 s each on 8 vCPUs (Intel Xeon).", "HSE06 relaxation, in the DFT code, 2 runs (256 atoms): 14 to 22 s each on one H100.", "DD-r²SCAN relaxation and search for lower states of the perfect supercell, in the DFT code (256 atoms): 37 s on one H200.", "DD-r²SCAN relaxation and search for lower states, in the DFT code, 3 runs (256 atoms): 38 to 80 s each on one H100.", "r²SCAN relaxation and search for lower states, in the DFT code, 3 runs (256 atoms): 148 to 272 s each on 8 vCPUs (AMD EPYC)."]}